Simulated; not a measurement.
{"material": "P2₁/m Bi₂In₄S₉(100) on Ibam SiS₂(010)", "family": "junctions of semiconductors and insulators", "design": {"substrate": "SiS2", "film": "Bi2In4S9", "fit": 1}, "method": "One abrupt interface between two stoichiometric slabs in vacuum, at 0 K, with the film strained to the substrate. Indices are on the axes of each space group's standard setting. Each crystal was relaxed beforehand in r²SCAN+rVV10 in VASP. The learned potential PET-MAD ranked its faces and endings, and with D3 chose the arrangement, and but for magnetic metals and some other magnets set the film's thinning and inner displacements and each slab's far face, which DFT holds as they are. r²SCAN+rVV10 in our DFT code (PAW, 480 eV, dipole correction) relaxed up to 6 Å on each side of the interface, and the same atoms of each slab alone, for up to three pairs of endings. The values are those of the pair with the highest work of separation less the cost of its two cuts, which is the potential's less what the bare slabs gain in DFT. Band edges are those of the unstrained bulk crystals in HSE06, plus any spin–orbit shift from r²SCAN in VASP, lined up by the atoms' potentials in each slab's middle, and followed to the interface along any field there.", "check_against_measurements": {"summary": "The valence offsets were compared with published measurements on 103 pairs, whatever face was measured, and the conduction offsets on 40, many of them derived from measured gaps. They were 0.91 and 0.93 eV off (root mean square). Half of the valence offsets were within 0.38 eV, but 19 missed by over 1 eV, and the worst by 3.9 eV. Sorted afterwards, those with a face that is said to be made neutral by a partly filled plane, or with a warning of a field, did no better than predicting no change, and those with a gap of over 6 eV were about 1.2 eV off. The work and the dipole are unchecked. About a fifth of the library was added after this comparison: most of its magnets, ordered alloys and semimetals, every crystal of over 24 atoms, and those with Pr, Nd or a noble gas.", "properties": {"valence offset": {"bar": "missed, with a mean error in a change of 0.92 eV, against a bar of 0.35 and 1.76 for predicting no change", "least_change_taken_as_resolved": "0.95 eV"}, "conduction offset": {"bar": "missed, with a mean error in a change of 0.70 eV, against a bar of 0.35 and 1.42 for predicting no change", "least_change_taken_as_resolved": "0.95 eV"}}}, "warnings": ["Only those faces of Bi₂In₄S₉ that have small cells were tried, so it may have one of lower energy.", "Nothing tests how far the two crystals would react in time, or whether this interface could be grown. Other faces, endings or oxygen contents can give very different values."], "caution": "Some of these results are doubtful; see the notes after them.", "substrate": {"formula": "SiS2", "space_group": "Ibam", "lattice_lengths_A": [5.58, 9.494, 5.525], "face": "(010)", "cells_in_the_ending": 1, "outer_planes_before_relaxing": "S₂, Si₂ at 1.1 Å, S₂ at 2.3 Å", "on_the_relaxed_bare_face": "each element's outermost atom lies at a depth of 0.0 Å for S and 1.2 Å for Si", "hse06_gap_eV": 3.88, "r2scan_rvv10_gap_without_spin_orbit_coupling_eV": 3.13, "spin_orbit_coupling_included": false, "bare_ionisation_energy_eV": 6.88, "bare_electron_affinity_eV": 3.01}, "film": {"formula": "Bi2In4S9", "space_group": "P2_1/m", "lattice_lengths_A": [11.127, 3.925, 16.244], "face": "(100)", "cells_in_the_ending": 1, "outer_planes_before_relaxing": "S₂, In₂ at 1.4 Å, S at 2.4 Å, S at 2.9 Å (the cut goes through a plane of S₃, and leaves it partly filled, with S₂)", "on_the_relaxed_bare_face": "each element's outermost atom lies at a depth of 0.0 Å for S, 0.9 Å for In and 5.3 Å for Bi", "note": "The lattice lengths are the unstrained crystal's, and the bare levels the strained film's.", "hse06_gap_eV": 2.3, "r2scan_rvv10_gap_without_spin_orbit_coupling_eV": 2.06, "spin_orbit_coupling_included": true, "bare_ionisation_energy_eV": 7.45, "bare_electron_affinity_eV": 5.14}, "fit": "2 cells of Bi₂In₄S₉(100) on 4 of SiS₂(010), with [010] along [101], in 123.3 Å² and 216 atoms; the film is strained by +0.1% and −3.4% in the plane and +1.3% along its normal", "values": {"valence_offset_eV": -0.23, "conduction_offset_eV": -1.81, "work_of_separation_J_per_m2": 0.14, "shortest_distance_across_A": 3.48, "interface_dipole_eV": 0.33, "alignment": "staggered (type II), with the lower conduction edge in Bi₂In₄S₉ and the higher valence edge in SiS₂"}, "standard_errors": {}, "definitions": {"valence_offset_eV": "The film's valence edge less the substrate's.", "conduction_offset_eV": "The film's conduction edge less the substrate's.", "work_of_separation_J_per_m2": "The energy to part the interface into two relaxed slabs, with the film still strained.", "shortest_distance_across_A": "The shortest distance between an atom of the substrate and one of the film.", "interface_dipole_eV": "How far joining raises the film's levels against the substrate's, from where a common vacuum level puts them."}, "search": ["the learned potential PET-MAD, with D3's dispersion, relaxed 32 placings, and has a work of separation of 0.14 J/m² for this one", "SiS₂ ends, before relaxing and in one cell of its face, in S₂, Si₂ at 1.1 Å, S₂ at 2.3 Å", "Bi₂In₄S₉ ends, before relaxing and in one cell of its face, in S₂, In₂ at 1.4 Å, S at 2.4 Å, S at 2.9 Å (the cut goes through a plane of S₃, and leaves it partly filled, with S₂)"], "other_endings": [], "bonding": "shortest distance across 3.48 Å (S–S, the film's atom first); contacts within 1.17 times their covalent radii and 0.7 Å of both atoms' shortest: none", "structure": {"cell_A": [[5.525, 5.58, 0.0], [-11.049, 11.159, 0.0], [0.0, 0.0, 57.6]], "symbols": "S S Si Si S S S S Si Si S S S S Si Si S S S S Si Si S S S S Si Si S S S S Si Si S S S S Si Si S S S S Si Si S S S S Si Si S S S S Si Si S S S S Si Si S S S S Si Si S S S S Si Si S S S S Si Si S S S S Si Si S S S S Si Si S S S S In In S S S In S In Bi Bi S S S S S S Bi Bi In S In S S S S S In In In In S S S S S In S In Bi Bi S S S S S S Bi Bi In S In S S S In In S S S S In In S S S In S In Bi Bi S S S S S S Bi Bi In S In S S S S S In In In In S S S S S In S In Bi Bi S S S S S S Bi Bi In S In S S S In In S S", "substrate_atoms": 96, "positions_from_the_learned_potential_A": [[-5.53, 9.52, 6.96], [-2.76, 7.23, 6.95], [-1.38, 8.37, 8.11], [-4.15, 8.37, 8.11], [-5.53, 7.21, 9.24], [-2.77, 9.53, 9.25], [-2.76, 6.75, 11.82], [-5.52, 9.99, 11.82], [-4.14, 11.16, 12.95], [-1.38, 11.16, 12.95], [-2.76, 9.99, 14.07], [-5.52, 6.75, 14.07], [-5.52, 9.54, 16.57], [-2.76, 7.2, 16.57], [-1.38, 8.37, 17.69], [-4.14, 8.37, 17.69], [-5.52, 7.2, 18.82], [-2.76, 9.54, 18.82], [-2.68, 6.66, 21.38], [-5.54, 10.07, 21.4], [-4.13, 5.52, 22.44], [-1.37, 5.45, 22.54], [-2.76, 10.08, 23.62], [-0.04, 6.57, 23.77], [-5.53, 15.1, 6.96], [-2.76, 12.81, 6.95], [-6.91, 8.37, 8.11], [-4.15, 13.95, 8.11], [-5.53, 12.79, 9.24], [-8.29, 9.53, 9.25], [-2.76, 12.33, 11.82], [-5.52, 15.57, 11.82], [-9.67, 11.16, 12.95], [-6.91, 11.16, 12.95], [-8.29, 9.99, 14.07], [-5.52, 12.33, 14.07], [-5.52, 15.12, 16.57], [-2.76, 12.78, 16.57], [-6.91, 8.37, 17.69], [-4.14, 13.95, 17.69], [-5.52, 12.78, 18.82], [-8.29, 9.54, 18.82], [-2.75, 12.37, 21.33], [-5.5, 15.62, 21.46], [-4.14, 11.25, 22.5], [-1.37, 11.19, 22.44], [-8.25, 10.1, 23.74], [-5.47, 6.77, 23.53], [-0.0, 3.94, 6.96], [-8.29, 12.81, 6.95], [-6.91, 13.95, 8.11], [1.38, 2.79, 8.11], [-0.0, 1.63, 9.24], [2.76, 3.95, 9.25], [-8.29, 12.33, 11.82], [0.0, 4.41, 11.82], [1.38, 5.58, 12.95], [4.14, 5.58, 12.95], [2.76, 4.41, 14.07], [0.0, 1.17, 14.07], [0.0, 3.96, 16.57], [-8.29, 12.78, 16.57], [-6.91, 13.95, 17.69], [1.38, 2.79, 17.69], [0.0, 1.62, 18.82], [2.76, 3.96, 18.82], [-8.32, 12.38, 21.42], [0.06, 4.33, 21.43], [-9.65, 11.21, 22.6], [-6.9, 11.25, 22.55], [2.8, 4.4, 23.8], [-5.5, 12.42, 23.64], [-0.0, 9.52, 6.96], [2.76, 7.23, 6.95], [-1.38, 2.79, 8.11], [1.38, 8.37, 8.11], [-0.0, 7.21, 9.24], [-2.77, 3.95, 9.25], [2.76, 6.75, 11.82], [0.0, 9.99, 11.82], [-4.14, 5.58, 12.95], [-1.38, 5.58, 12.95], [-2.76, 4.41, 14.07], [0.0, 6.75, 14.07], [0.0, 9.54, 16.57], [2.76, 7.2, 16.57], [-1.38, 2.79, 17.69], [1.38, 8.37, 17.69], [0.0, 7.2, 18.82], [-2.76, 3.96, 18.82], [2.75, 6.68, 21.48], [-0.03, 9.96, 21.33], [1.4, 5.49, 22.62], [4.16, 5.57, 22.63], [-2.81, 4.26, 23.57], [-0.0, 1.15, 23.78], [-1.19, 11.03, 50.31], [-7.99, 9.44, 50.65], [-4.28, 14.05, 49.23], [-6.26, 7.76, 49.68], [-5.96, 15.7, 48.57], [-2.85, 12.6, 47.79], [-1.09, 2.4, 46.89], [-10.35, 11.76, 46.94], [-8.83, 10.22, 45.63], [-3.59, 13.3, 45.49], [-0.73, 10.44, 45.38], [2.78, 6.85, 45.05], [-6.42, 7.79, 44.93], [-3.61, 5.0, 45.01], [4.6, 5.04, 44.89], [-0.93, 2.25, 42.91], [-3.8, 13.5, 42.83], [-0.95, 10.65, 42.8], [-10.15, 11.6, 42.78], [-6.71, 8.08, 42.34], [-3.83, 5.2, 42.3], [1.43, 8.26, 42.21], [2.91, 6.76, 40.9], [4.7, 4.95, 40.94], [-4.19, 5.56, 39.77], [-2.34, 12.06, 39.72], [-8.64, 10.05, 39.68], [-1.31, 2.66, 39.26], [-5.14, 14.88, 38.49], [-0.83, 10.52, 38.37], [-7.12, 8.52, 38.18], [-2.81, 4.17, 38.07], [4.41, 5.22, 37.3], [0.69, 8.99, 36.88], [-5.61, 6.98, 36.84], [-3.77, 13.49, 36.79], [-1.6, 2.93, 35.63], [0.19, 1.11, 35.67], [-9.38, 10.78, 34.34], [-4.12, 13.85, 34.25], [-1.24, 10.95, 34.22], [2.21, 7.44, 33.78], [-7.01, 8.39, 33.76], [-4.15, 5.54, 33.72], [4.03, 5.62, 33.64], [-1.51, 2.85, 31.65], [-4.34, 14.04, 31.54], [-1.53, 11.25, 31.65], [0.3, 1.04, 31.5], [-7.23, 8.6, 31.18], [-4.34, 5.76, 31.11], [0.92, 8.84, 30.93], [2.34, 7.28, 29.57], [4.16, 5.51, 29.64], [-5.18, 6.42, 28.84], [-2.1, 3.38, 27.93], [-2.01, 11.21, 27.12], [-3.82, 5.01, 27.28], [-0.21, 9.68, 25.97], [-7.15, 7.97, 26.56], [-3.95, 8.24, 50.31], [-5.23, 12.23, 50.65], [-7.04, 11.26, 49.23], [-3.5, 10.55, 49.68], [-8.72, 12.92, 48.57], [-5.61, 9.81, 47.79], [1.67, 5.19, 46.89], [-7.58, 14.55, 46.94], [-6.07, 13.01, 45.63], [-6.35, 10.51, 45.49], [-3.49, 7.65, 45.38], [0.02, 4.06, 45.05], [-3.66, 10.58, 44.93], [-0.85, 7.79, 45.01], [1.84, 2.25, 44.89], [1.83, 5.04, 42.91], [-6.56, 10.71, 42.83], [-3.71, 7.86, 42.8], [-7.39, 14.39, 42.78], [-3.95, 10.87, 42.34], [-1.07, 7.99, 42.3], [-1.34, 5.48, 42.21], [0.15, 3.97, 40.9], [1.94, 2.16, 40.94], [-1.43, 8.35, 39.77], [-5.1, 9.27, 39.72], [-5.88, 12.84, 39.68], [1.45, 5.45, 39.26], [-7.91, 12.09, 38.49], [-3.59, 7.73, 38.37], [-4.36, 11.31, 38.18], [-0.05, 6.96, 38.07], [1.65, 2.43, 37.3], [-2.07, 6.2, 36.88], [-2.85, 9.77, 36.84], [-6.53, 10.7, 36.79], [1.16, 5.72, 35.63], [2.95, 3.9, 35.67], [-6.62, 13.57, 34.34], [-6.88, 11.06, 34.25], [-4.01, 8.16, 34.22], [-0.55, 4.65, 33.78], [-4.24, 11.18, 33.76], [-1.39, 8.33, 33.72], [1.27, 2.83, 33.64], [1.24, 5.65, 31.66], [-7.1, 11.25, 31.54], [-4.29, 8.46, 31.64], [3.05, 3.85, 31.5], [-4.47, 11.39, 31.16], [-1.55, 8.53, 31.12], [-1.87, 6.04, 30.92], [-0.42, 4.47, 29.58], [1.4, 2.71, 29.65], [-2.35, 9.18, 28.87], [0.69, 6.12, 27.94], [-4.79, 8.45, 27.15], [-1.03, 7.76, 27.33], [-2.99, 6.98, 25.98], [-4.46, 10.85, 26.91]], "relaxed_positions_A": [[-5.53, 9.52, 6.96], [-2.76, 7.23, 6.95], [-1.38, 8.37, 8.11], [-4.15, 8.37, 8.11], [-5.53, 7.21, 9.24], [-2.77, 9.53, 9.25], [-2.76, 6.75, 11.82], [-5.52, 9.99, 11.82], [-4.14, 11.16, 12.95], [-1.38, 11.16, 12.95], [-2.76, 9.99, 14.07], [-5.52, 6.75, 14.07], [-5.52, 9.54, 16.57], [-2.76, 7.2, 16.57], [-1.38, 8.37, 17.69], [-4.14, 8.37, 17.69], [-5.52, 7.2, 18.82], [-2.76, 9.54, 18.82], [-2.69, 6.66, 21.37], [-5.54, 10.07, 21.39], [-4.14, 5.52, 22.44], [-1.37, 5.45, 22.53], [-2.76, 10.09, 23.62], [-0.03, 6.57, 23.76], [-5.53, 15.1, 6.96], [-2.76, 12.81, 6.95], [-6.91, 8.37, 8.11], [-4.15, 13.95, 8.11], [-5.53, 12.79, 9.24], [-8.29, 9.53, 9.25], [-2.76, 12.33, 11.82], [-5.52, 15.57, 11.82], [-9.67, 11.16, 12.95], [-6.91, 11.16, 12.95], [-8.29, 9.99, 14.07], [-5.52, 12.33, 14.07], [-5.52, 15.12, 16.57], [-2.76, 12.78, 16.57], [-6.91, 8.37, 17.69], [-4.14, 13.95, 17.69], [-5.52, 12.78, 18.82], [-8.29, 9.54, 18.82], [-2.76, 12.37, 21.32], [-5.5, 15.61, 21.44], [-4.15, 11.25, 22.49], [-1.38, 11.2, 22.44], [-8.25, 10.1, 23.73], [-5.48, 6.77, 23.52], [-0.0, 3.94, 6.96], [-8.29, 12.81, 6.95], [-6.91, 13.95, 8.11], [1.38, 2.79, 8.11], [-0.0, 1.63, 9.24], [2.76, 3.95, 9.25], [-8.29, 12.33, 11.82], [0.0, 4.41, 11.82], [1.38, 5.58, 12.95], [4.14, 5.58, 12.95], [2.76, 4.41, 14.07], [0.0, 1.17, 14.07], [0.0, 3.96, 16.57], [-8.29, 12.78, 16.57], [-6.91, 13.95, 17.69], [1.38, 2.79, 17.69], [0.0, 1.62, 18.82], [2.76, 3.96, 18.82], [-8.32, 12.38, 21.41], [0.06, 4.32, 21.42], [-9.66, 11.21, 22.58], [-6.91, 11.25, 22.53], [2.8, 4.4, 23.77], [-5.51, 12.43, 23.62], [-0.0, 9.52, 6.96], [2.76, 7.23, 6.95], [-1.38, 2.79, 8.11], [1.38, 8.37, 8.11], [-0.0, 7.21, 9.24], [-2.77, 3.95, 9.25], [2.76, 6.75, 11.82], [0.0, 9.99, 11.82], [-4.14, 5.58, 12.95], [-1.38, 5.58, 12.95], [-2.76, 4.41, 14.07], [0.0, 6.75, 14.07], [0.0, 9.54, 16.57], [2.76, 7.2, 16.57], [-1.38, 2.79, 17.69], [1.38, 8.37, 17.69], [0.0, 7.2, 18.82], [-2.76, 3.96, 18.82], [2.74, 6.68, 21.46], [-0.03, 9.96, 21.32], [1.4, 5.49, 22.6], [4.16, 5.57, 22.6], [-2.81, 4.26, 23.56], [-0.01, 1.15, 23.76], [-1.18, 11.03, 50.31], [-7.98, 9.44, 50.65], [-4.26, 14.05, 49.24], [-6.25, 7.76, 49.69], [-5.95, 15.7, 48.57], [-2.84, 12.6, 47.8], [-1.08, 2.4, 46.89], [-10.33, 11.76, 46.95], [-8.82, 10.22, 45.63], [-3.57, 13.3, 45.5], [-0.72, 10.43, 45.38], [2.8, 6.85, 45.05], [-6.41, 7.79, 44.93], [-3.6, 5.0, 45.01], [4.62, 5.04, 44.89], [-0.92, 2.25, 42.92], [-3.79, 13.49, 42.84], [-0.94, 10.65, 42.8], [-10.14, 11.6, 42.79], [-6.7, 8.08, 42.34], [-3.82, 5.19, 42.3], [1.44, 8.26, 42.21], [2.92, 6.76, 40.9], [4.72, 4.95, 40.94], [-4.17, 5.55, 39.77], [-2.33, 12.05, 39.72], [-8.63, 10.05, 39.69], [-1.3, 2.66, 39.26], [-5.13, 14.88, 38.49], [-0.82, 10.52, 38.38], [-7.11, 8.52, 38.18], [-2.8, 4.16, 38.08], [4.42, 5.22, 37.3], [0.71, 8.98, 36.88], [-5.6, 6.98, 36.84], [-3.75, 13.49, 36.79], [-1.59, 2.93, 35.63], [0.2, 1.11, 35.67], [-9.37, 10.78, 34.34], [-4.11, 13.84, 34.25], [-1.23, 10.95, 34.23], [2.22, 7.44, 33.79], [-6.99, 8.39, 33.76], [-4.13, 5.54, 33.72], [4.05, 5.62, 33.65], [-1.5, 2.86, 31.65], [-4.34, 14.05, 31.55], [-1.53, 11.26, 31.65], [0.3, 1.05, 31.48], [-7.22, 8.61, 31.18], [-4.34, 5.77, 31.1], [0.92, 8.84, 30.94], [2.34, 7.28, 29.56], [4.16, 5.51, 29.63], [-5.16, 6.41, 28.83], [-2.1, 3.38, 27.93], [-2.03, 11.2, 27.06], [-3.82, 5.0, 27.26], [-0.21, 9.66, 25.94], [-7.18, 7.98, 26.6], [-3.94, 8.24, 50.31], [-5.22, 12.23, 50.65], [-7.03, 11.26, 49.24], [-3.49, 10.55, 49.69], [-8.71, 12.91, 48.57], [-5.6, 9.81, 47.8], [1.68, 5.19, 46.89], [-7.57, 14.55, 46.95], [-6.06, 13.01, 45.63], [-6.33, 10.51, 45.5], [-3.48, 7.64, 45.38], [0.04, 4.06, 45.05], [-3.64, 10.58, 44.93], [-0.84, 7.79, 45.01], [1.85, 2.25, 44.89], [1.84, 5.04, 42.92], [-6.55, 10.7, 42.84], [-3.7, 7.86, 42.8], [-7.38, 14.39, 42.79], [-3.93, 10.87, 42.34], [-1.06, 7.98, 42.3], [-1.32, 5.47, 42.21], [0.16, 3.97, 40.9], [1.95, 2.16, 40.94], [-1.41, 8.34, 39.77], [-5.09, 9.26, 39.72], [-5.87, 12.84, 39.69], [1.46, 5.45, 39.26], [-7.89, 12.09, 38.49], [-3.58, 7.73, 38.38], [-4.35, 11.31, 38.18], [-0.03, 6.95, 38.08], [1.66, 2.43, 37.3], [-2.06, 6.19, 36.88], [-2.84, 9.77, 36.84], [-6.52, 10.7, 36.79], [1.18, 5.72, 35.63], [2.97, 3.9, 35.67], [-6.6, 13.57, 34.34], [-6.87, 11.05, 34.25], [-3.99, 8.16, 34.23], [-0.54, 4.65, 33.79], [-4.23, 11.18, 33.76], [-1.37, 8.33, 33.72], [1.29, 2.83, 33.65], [1.25, 5.65, 31.66], [-7.1, 11.26, 31.56], [-4.29, 8.47, 31.64], [3.05, 3.85, 31.48], [-4.46, 11.39, 31.16], [-1.55, 8.54, 31.12], [-1.86, 6.04, 30.92], [-0.43, 4.47, 29.57], [1.4, 2.71, 29.63], [-2.34, 9.18, 28.86], [0.69, 6.13, 27.94], [-4.8, 8.43, 27.11], [-1.04, 7.75, 27.31], [-2.98, 6.96, 25.95], [-4.48, 10.83, 26.9]], "largest_force_eV_per_A": 0.021}, "notes_on_the_results": {"known_limit": "Our DFT code often warns that a k-mesh, which is shifted off Γ, lacks the crystal's symmetry. For 107 bulk crystals with that warning, the HSE06 gaps were within 0.1 eV of VASP's. Its effect on the slabs is untested. Bi₂In₄S₉'s gap here, which adds spin–orbit shifts from r²SCAN in VASP to HSE06's edges at a set of k-points, is probably wider than HSE06's own. ", "warnings": ["Bi₂In₄S₉'s bare levels, and so the dipole, are those of its partly filled plane, and may be far from a real surface's. So may the line-up, where the crystals hardly bond.", "The joined cell has rearranged, moving an atom of S in Bi₂In₄S₉ by 1.8 Å, and another search could end elsewhere."]}, "run_times": ["structure search with the learned potential PET-MAD and D3 (216 atoms): 317 s on 16 vCPUs (Intel Xeon).", "r²SCAN+rVV10 potentials and edges of a bulk crystal in our DFT code, 2 runs (6 to 30 atoms): 4 to 28 s each on 16 vCPUs (AMD EPYC).", "HSE06 band edges of a bulk crystal in our DFT code (6 atoms): 7 s on 16 vCPUs (AMD EPYC).", "HSE06 band edges of a bulk crystal in our DFT code (30 atoms): 12 s on 60 vCPUs (AMD EPYC).", "r²SCAN+rVV10 relaxation of a slab in our DFT code, 3 runs (96 to 216 atoms): 85 to 382 s each on 16 vCPUs (Intel Xeon).", "r²SCAN+rVV10 single point of a slab in our DFT code (216 atoms): 163 s on 60 vCPUs (Intel Xeon).", "r²SCAN+rVV10 single point of a slab in our DFT code, 2 runs (96 to 120 atoms): 71 to 308 s each on 16 vCPUs (Intel Xeon)."]}